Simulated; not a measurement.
{"property": "how strain changes a point defect's energies", "host": "α-Al2O3", "formula": "Al2O3", "defect": "Ca on a site of Al paired with Zr on a site of Al", "symbol": "Ca_Al–Zr_Al", "method": "Plane-wave PAW DFT, in a supercell of 190 sites with one k-point away from Γ, Gaussian smearing of 0.01 eV and no symmetry, at 0 K and without vibrations, dispersion or spin–orbit coupling. Each charge starts from its own lowest site, structure and spin, which a search of many sites, rebonded shapes and random moves had found in r²SCAN and HSE06, without strain and with an older build. HSE06 relaxed the atoms to 0.005 eV/Å without strain, and to 0.01 at each strain of the series. DD-r²SCAN and r²SCAN each moved the atoms again, without strain. Each method has its own lattice and elastic constants, and its cutoff's middle is 510 eV in HSE06, 570 eV in DD-r²SCAN and 570 eV in r²SCAN. DD-r²SCAN is a dielectric-dependent global hybrid on r²SCAN, whose 32.2% of exact exchange is the inverse of r²SCAN's optical permittivity. G₀W₀ gives only the slope of the host's gap, on r²SCAN's orbitals and lattice and among 4×4×4 k-points. Each relaxed cell was searched for lower electronic states, with an open shell's net spin held. A strained one starts from the unstrained structure and magnetic order, so another form may come lower under strain. Dipoles come from the stress less the perfect supercell's, averaged over the defect's own symmetry. Charged formation energies have Kumagai and Oba's correction, with r²SCAN's static permittivity and its slope in the strain. Their dipoles take the band edge's own slope, in place of the program's estimated offset.", "known_error": "Against measurements, and as a share of their mean size, HSE06 missed the volumes of 12 dopants in Si, Ge, GaAs and diamond by 20% on average, the pressure shifts of 16 levels in Si, Ge, GaAs and InP by 19%, and the traceless dipoles of 6 defects in Si and diamond by 26%, with every clear sign right. Most of those levels' shifts are largely the band's own. No other host was checked, and so no oxide or nitride.", "definitions": "Strain and stress are positive in tension. The conventional cell's a lies along x and its b in the plane of x and y, and tensors are listed as xx, yy, zz, yz, xz and xy. The elastic dipole is minus the formation energy's slope in the strain, with the atoms' chemical potentials fixed. The relaxation volume is that energy's slope in the pressure, where 1 Å³ is 6.24 meV/GPa. It's the crystal's change of volume at a fixed number of sites. An atom's listed neighbours are only its nearest, and may leave out bonds that are over about a tenth longer. A charged defect's values depend on where its electrons go, and have the Fermi level tied to the valence band's top unless they name the conduction band. Where a strain splits either edge, dipoles and slopes take its mean, while the series takes the highest valence state and the lowest conduction one. Under biaxial strain the crystal is a film on the named plane with a free face, and under uniaxial stress a bar along the named direction with free sides, both by linear elasticity. Slopes are for the printed orientation under each equivalent plane or direction. The series takes at each sign the one that lowers the energy most, as if the defect could turn. Each charge is oriented and turned by itself, so the difference of two charges' printed slopes needn't be a level's. The values hold only for the printed form and its copies under the host's symmetry. Any form on an unlike site or along an unlike bond wasn't strained, though it can lie close in energy and have slopes of the other sign.", "notes": ["By the search it can also take the charge -2 and +2, at which it wasn't strained.", "All the methods share a supercell and k-point that needn't have the host's symmetry. Where an unpaired electron has nearly equal orbitals to choose from, that can pick one or turn the dipole."], "host_crystal": {"space_group": "R-3c", "a_b_c_Å": {"HSE06": [4.753, 4.753, 12.98], "DD-r²SCAN": [4.719, 4.719, 12.89], "r²SCAN": [4.759, 4.759, 12.996]}, "volume_per_atom_Å3": {"HSE06": 8.46, "DD-r²SCAN": 8.29, "r²SCAN": 8.5}, "bulk_modulus_GPa": {"HSE06": 258, "DD-r²SCAN": 277, "r²SCAN": 255}, "elastic_constants_in_HSE06_GPa": {"C11": 500, "C12": 166, "C13": 121, "C14": 21, "C24": -21, "C33": 503, "C44": 150, "C56": 21, "C66": 167}, "band_gap_eV": {"HSE06": 8.17, "DD-r²SCAN": 10.51, "r²SCAN": 7.15}, "gap_under_pressure_meV_per_GPa": {"HSE06": 51.3, "DD-r²SCAN": 50.2, "r²SCAN": 49.6, "G₀W₀": 56.8}, "dipole_to_add_per_unit_charge_for_the_conduction_band_in_HSE06_eV": [17.6, 17.6, 5.3, 0.0, 0.0, 0.0]}, "states": [{"charge": 1, "net_spin_μB": 1, "structure_in_HSE06": {"point_group_within_0.04_Å": "1", "in_words": "One Ca has 3 O at 2.06 to 2.13 Å, 3 O at 2.33 to 2.40 Å and 3 Al at 2.91 to 2.98 Å, and lies 0.41 Å from a site of Al, which in the perfect crystal has 6 neighbours at a mean 1.91 Å. One Zr has 6 O at 2.00 to 2.09 Å and 2 Al at 2.88 to 2.90 Å, and lies on a site of Al, which in the perfect crystal has 6 neighbours at a mean 1.91 Å. The host's other largest moves are O by 0.51 Å, O by 0.31 Å and O by 0.31 Å. The largest moments, in μB, are 0.45 on O and 0.40 on O.", "nearest_atoms_Å": ["Ca -0.03 0.04 -1.53", "Zr 0.03 -0.04 1.52", "O 1.83 -0.14 2.40", "O -0.98 -1.53 2.40", "O -0.78 1.58 2.41", "O 1.97 0.09 -2.00", "O -0.84 -1.79 -2.02", "O 0.83 -1.40 0.19", "O 0.79 1.37 0.20", "O -1.59 -0.04 0.21", "O -1.23 1.73 -2.03", "Al 2.48 -1.46 1.01", "Al 0.03 2.82 1.04", "Al -2.44 1.36 -0.57", "Al 2.44 1.35 -0.66", "Al 0.01 -2.82 -0.67", "O -3.11 2.67 -1.88"]}, "Bader_charges_and_volumes_in_HSE06": "Ca +1.55 e and 9.8 Å³; Zr +2.72 e and 9.2 Å³; the perfect host's Al +2.59 e and 3.1 Å³; the perfect host's O -1.72 e and 12.0 Å³", "elastic_dipole_eV": {"HSE06": [36.5, 39.1, 36.9, 1.2, 0.6, 1.9], "DD-r²SCAN": [39.4, 42.1, 38.5, 1.2, 0.7, 2.1], "r²SCAN": [36.9, 39.2, 36.1, 1.0, 0.3, 1.5]}, "relaxation_volume_Å3": {"HSE06": 23.3, "DD-r²SCAN": 23.1, "r²SCAN": 23.4}, "relaxation_volume_with_the_Fermi_level_at_the_conduction_band_Å3": {"HSE06": 31.5, "DD-r²SCAN": 31.2, "r²SCAN": 31.4}, "slopes_of_the_formation_energy": {"meV_per_%_of_biaxial_strain": {"(0 0 1)": {"HSE06": -578, "DD-r²SCAN": -629, "r²SCAN": -591}}, "meV_per_%_of_strain_under_uniaxial_stress": {"[1 0 0]": {"HSE06": -184, "DD-r²SCAN": -202, "r²SCAN": -192}, "[0 1 0]": {"HSE06": -191, "DD-r²SCAN": -209, "r²SCAN": -200}, "[1 1 0]": {"HSE06": -233, "DD-r²SCAN": -254, "r²SCAN": -233}}}}, {"charge": 0, "net_spin_μB": 0, "structure_in_HSE06": {"point_group_within_0.1_Å": "3", "in_words": "One Ca has 3 O at 2.06 Å, 3 O at 2.35 Å and 3 Al at 2.92 Å, and lies 0.37 Å from a site of Al, which in the perfect crystal has 6 neighbours at a mean 1.91 Å. One Zr has 6 O at 2.01 to 2.07 Å and 3 Al at 2.90 Å, and lies on a site of Al, which in the perfect crystal has 6 neighbours at a mean 1.91 Å. The host's other largest moves are O by 0.34 Å, O by 0.34 Å and O by 0.34 Å.", "nearest_atoms_Å": ["Ca 0.00 0.00 -1.51", "Zr 0.00 0.00 1.51", "O 1.80 -0.11 2.39", "O -0.80 1.62 2.39", "O -1.00 -1.50 2.39", "O 1.99 0.13 -2.03", "O -0.88 -1.78 -2.03", "O -1.10 1.66 -2.03", "O 0.81 -1.39 0.20", "O -1.61 -0.01 0.20", "O 0.80 1.40 0.20", "Al 0.01 2.85 1.01", "Al 2.47 -1.43 1.01", "Al -2.47 -1.42 1.01", "Al -2.42 1.41 -0.68", "Al -0.01 -2.80 -0.68", "Al 2.43 1.39 -0.68"]}, "Bader_charges_and_volumes_in_HSE06": "Ca +1.53 e and 9.6 Å³; Zr +2.71 e and 9.2 Å³", "elastic_dipole_eV": {"HSE06": [41.1, 41.1, 28.0, 0.0, 0.0, 0.0], "DD-r²SCAN": [44.3, 44.3, 29.4, 0.0, 0.0, 0.0], "r²SCAN": [41.2, 41.2, 27.6, 0.0, 0.0, 0.0]}, "relaxation_volume_Å3": {"HSE06": 22.6, "DD-r²SCAN": 22.6, "r²SCAN": 22.8}, "slopes_of_the_formation_energy": {"meV_per_%_of_biaxial_strain": {"(0 0 1)": {"HSE06": -686, "DD-r²SCAN": -744, "r²SCAN": -693}}, "meV_per_%_of_strain_under_uniaxial_stress": {"[1 0 0], [0 1 0], [1 1 0]": {"HSE06": -241, "DD-r²SCAN": -262, "r²SCAN": -244}}}}, {"charge": -1, "net_spin_μB": 1, "structure_in_HSE06": {"point_group_within_0.04_Å": "3", "in_words": "One Ca has 3 O at 2.08 Å, 3 O at 2.29 Å, 1 Zr at 2.83 Å and 3 Al at 2.88 Å, and lies 0.18 Å from a site of Al, which in the perfect crystal has 6 neighbours at a mean 1.91 Å. One Zr has 6 O at 2.07 to 2.14 Å, 1 Ca at 2.83 Å and 3 Al at 2.89 Å, and lies on a site of Al, which in the perfect crystal has 6 neighbours at a mean 1.91 Å. The host's other largest moves are O by 0.31 Å, O by 0.31 Å and O by 0.31 Å. The largest moments, in μB, are 0.66 on Zr.", "nearest_atoms_Å": ["Ca 0.00 0.00 -1.42", "Zr 0.00 0.00 1.42", "O 1.88 -0.13 2.29", "O -0.82 1.69 2.29", "O -1.05 -1.56 2.29", "O 1.95 0.14 -2.14", "O -0.86 -1.76 -2.14", "O -1.09 1.62 -2.14", "O 0.85 -1.47 0.12", "O -1.70 0.00 0.12", "O 0.85 1.47 0.12", "Al -2.43 1.41 -0.77", "Al 0.00 -2.81 -0.77", "Al 2.43 1.40 -0.77", "Al 0.00 2.85 0.92", "Al 2.46 -1.43 0.92", "Al -2.47 -1.42 0.92"]}, "Bader_charges_and_volumes_in_HSE06": "Ca +1.50 e and 9.6 Å³; Zr +2.19 e and 10.9 Å³", "elastic_dipole_eV": {"HSE06": [49.2, 49.2, 24.5, 0.0, 0.0, 0.0], "DD-r²SCAN": [52.8, 52.8, 26.2, 0.0, 0.0, 0.0], "r²SCAN": [49.2, 49.2, 23.8, 0.0, 0.0, 0.0]}, "relaxation_volume_Å3": {"HSE06": 25.1, "DD-r²SCAN": 25.1, "r²SCAN": 25.2}, "relaxation_volume_with_the_Fermi_level_at_the_conduction_band_Å3": {"HSE06": 16.9, "DD-r²SCAN": 17.1, "r²SCAN": 17.2}, "slopes_of_the_formation_energy": {"meV_per_%_of_biaxial_strain": {"(0 0 1)": {"HSE06": -865, "DD-r²SCAN": -930, "r²SCAN": -871}}, "meV_per_%_of_strain_under_uniaxial_stress": {"[1 0 0], [0 1 0], [1 1 0]": {"HSE06": -303, "DD-r²SCAN": -328, "r²SCAN": -307}}}}], "levels": [{"transition": "(+1/0)", "above_the_valence_band_eV": {"HSE06": 0.7, "DD-r²SCAN": 1.64, "r²SCAN": 0.11}, "growth_of_its_distance_from_the_valence_band_meV_per_GPa": {"HSE06": -4, "DD-r²SCAN": -3, "r²SCAN": -4}, "growth_of_its_distance_from_the_conduction_band_meV_per_GPa": {"HSE06": 55, "DD-r²SCAN": 54, "r²SCAN": 54}}, {"transition": "(0/-1)", "above_the_valence_band_eV": {"HSE06": 6.58, "DD-r²SCAN": 7.65, "r²SCAN": 5.79}, "growth_of_its_distance_from_the_valence_band_meV_per_GPa": {"HSE06": 15, "DD-r²SCAN": 16, "r²SCAN": 15}, "growth_of_its_distance_from_the_conduction_band_meV_per_GPa": {"HSE06": 36, "DD-r²SCAN": 35, "r²SCAN": 35}}], "agreement_of_the_methods": "Each of the defect's volumes and slopes has 3 methods. Of the 17 that aren't close to zero, they agree on every sign, and their range is a median 7% of the largest size. They agree on the order of the charges' volumes.", "series_in_HSE06": {"hydrostatic_pressure": {"volume_change_%": [-1.5, 0.0, 1.5], "pressure_GPa": [3.99, 0.0, -3.74], "band_gap_eV": [8.369, 8.17, 7.973], "charge_+1": {"change_in_formation_energy_meV": [567, 0, -554], "the_same_at_the_conduction_band_meV": [766, 0, -751], "mean_distance_from_Ca_to_its_3_nearest_O_Å": [2.07, 2.082, 2.095], "mean_distance_from_Zr_to_its_6_nearest_O_Å": [2.036, 2.044, 2.051]}, "charge_0": {"change_in_formation_energy_meV": [553, 0, -539], "mean_distance_from_Ca_to_its_3_nearest_O_Å": [2.045, 2.056, 2.067], "mean_distance_from_Zr_to_its_6_nearest_O_Å": [2.035, 2.043, 2.05]}, "charge_-1": {"change_in_formation_energy_meV": [614, 0, -598], "mean_distance_from_Ca_to_its_6_nearest_O_Å": [2.174, 2.185, 2.196], "mean_distance_from_Zr_to_its_6_nearest_O_Å": [2.095, 2.104, 2.113]}, "(+1/0)_above_the_valence_band_eV": [0.688, 0.702, 0.716], "(0/-1)_above_the_valence_band_eV": [6.644, 6.583, 6.524]}, "biaxial_strain_on_(0 0 1)": {"strain_%": [-2.0, -1.0, 0.0, 1.0, 2.0], "stress_GPa": [-13.01, -6.29, 0.0, 5.88, 11.37], "volume_change_per_unit_strain": 1.52, "band_gap_eV": [8.594, 8.408, 8.17, 7.843, 7.519], "rise_of_the_valence_top_beyond_its_mean_slope_meV": [222, 88, 0, -2, -6], "charge_+1": {"change_in_formation_energy_meV": [1405, 672, 0, -571, -1132], "the_same_at_the_conduction_band_meV": [1829, 910, 0, -898, -1783], "mean_distance_from_Ca_to_its_3_nearest_O_Å": [2.054, 2.068, 2.082, 2.097, 2.113], "mean_distance_from_Zr_to_its_6_nearest_O_Å": [2.025, 2.035, 2.044, 2.053, 2.062]}, "charge_0": {"change_in_formation_energy_meV": [1410, 696, 0, -676, -1334], "mean_distance_from_Ca_to_its_3_nearest_O_Å": [2.03, 2.043, 2.056, 2.07, 2.084], "mean_distance_from_Zr_to_its_6_nearest_O_Å": [2.024, 2.034, 2.043, 2.052, 2.061]}, "charge_-1": {"change_in_formation_energy_meV": [1544, 787, 0, -856, -1692], "mean_distance_from_Ca_to_its_6_nearest_O_Å": [2.152, 2.168, 2.185, 2.202, 2.22], "mean_distance_from_Zr_to_its_6_nearest_O_Å": [2.083, 2.094, 2.104, 2.115, 2.125]}, "(+1/0)_above_the_valence_band_eV": [0.707, 0.725, 0.702, 0.596, 0.5], "(0/-1)_above_the_valence_band_eV": [6.717, 6.675, 6.583, 6.403, 6.225]}, "uniaxial_stress_along_[1 0 0]_unless_another_is_named": {"strain_%": [-1.0, 0.0, 1.0], "stress_GPa": [-4.3, 0.0, 4.23], "volume_change_per_unit_strain": 0.53, "band_gap_eV": [8.242, 8.17, 8.053], "rise_of_the_valence_top_beyond_its_mean_slope_meV": [40, 0, 0], "charge_+1": {"direction": ["[1 0 0]", null, "[1 1 0]"], "change_in_formation_energy_meV": [222, 0, -233], "the_same_at_the_conduction_band_meV": [294, 0, -350], "mean_distance_from_Ca_to_its_3_nearest_O_Å": [2.078, 2.082, 2.088], "mean_distance_from_Zr_to_its_6_nearest_O_Å": [2.04, 2.044, 2.047]}, "charge_0": {"change_in_formation_energy_meV": [240, 0, -240], "mean_distance_from_Ca_to_its_3_nearest_O_Å": [2.051, 2.056, 2.061], "mean_distance_from_Zr_to_its_6_nearest_O_Å": [2.04, 2.043, 2.046]}, "charge_-1": {"change_in_formation_energy_meV": [261, 0, -305], "mean_distance_from_Ca_to_its_6_nearest_O_Å": [2.179, 2.185, 2.191], "mean_distance_from_Zr_to_its_6_nearest_O_Å": [2.101, 2.104, 2.108]}, "(+1/0)_above_the_valence_band_eV": [0.72, 0.702, 0.694], "(0/-1)_above_the_valence_band_eV": [6.603, 6.583, 6.519]}}, "run_times": ["HSE06 relaxation and search for lower states of the perfect supercell, in the DFT code (190 atoms): 35 s on one H200.", "HSE06 relaxation and search for lower states, in the DFT code, 3 runs (190 atoms): 27 to 42 s each on one H100.", "HSE06 relaxations and searches for lower states under strain of the perfect supercell, in the DFT code (190 atoms): 43 s on one H100.", "HSE06 relaxations and searches for lower states under strain of the perfect supercell, in the DFT code, 3 runs (190 atoms): 38 to 74 s each on one H200.", "HSE06 relaxations and searches for lower states under strain, in the DFT code, 3 runs (190 atoms): 149 to 391 s each on one H100.", "DD-r²SCAN relaxation and search for lower states of the perfect supercell, in the DFT code (190 atoms): 36 s on one H200.", "DD-r²SCAN relaxation and search for lower states, in the DFT code, 3 runs (190 atoms): 40 to 71 s each on one H100.", "r²SCAN relaxation and search for lower states of the perfect supercell, in the DFT code (190 atoms): 118 s on 8 vCPUs (AMD EPYC).", "r²SCAN relaxation and search for lower states, in the DFT code, 3 runs (190 atoms): 146 to 334 s each on 8 vCPUs (AMD EPYC 9755)."]}